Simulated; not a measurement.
{"material": "P2₁/c As₂Se₃(010) on F-43m ScNiBi(110)", "family": "junctions of semiconductors and insulators", "design": {"substrate": "ScNiBi", "film": "As2Se3", "fit": 1}, "method": "One abrupt interface between two stoichiometric slabs in vacuum, at 0 K, with the film strained to the substrate. Each crystal was relaxed beforehand in r²SCAN+rVV10 in VASP. The learned potential PET-MAD ranked its faces and endings, and with D3 chose the arrangement, and but for a ferromagnet set the film's thinning and inner displacements and each slab's far face, which DFT holds as they are. r²SCAN+rVV10 in our DFT code (PAW, 480 eV, dipole correction) relaxed up to 6 Å on each side of the interface, and the same atoms of each slab alone, for up to three pairs of endings. The values are those of the pair with the highest work of separation less what its two cuts cost in the potential. Band edges are those of the unstrained bulk crystals in HSE06, plus any spin–orbit shift from r²SCAN in VASP, lined up by the atoms' potentials in each slab's middle, and followed to the interface along any field there.", "check_against_measurements": {"summary": "The valence offsets were compared with published measurements on 103 pairs, whatever face was measured, and the conduction offsets on 40, many of them derived from measured gaps. They were 0.91 and 0.93 eV off (root mean square). Half of the valence offsets were within 0.38 eV, but 19 missed by over 1 eV, and the worst by 3.9 eV. Sorted afterwards, those with a face that is said to be made neutral by a partly filled plane, or with a warning of a field, did no better than predicting no change, and those with a gap of over 6 eV were about 1.2 eV off. The work and the dipole are unchecked. About a fifth of the library was added after this comparison: most of its magnets, ordered alloys and semimetals, every crystal of over 24 atoms, and those with Pr, Nd or a noble gas.", "properties": {"valence offset": {"bar": "missed, with a mean error in a change of 0.92 eV, against a bar of 0.35 and 1.76 for predicting no change", "least_change_taken_as_resolved": "0.95 eV"}, "conduction offset": {"bar": "missed, with a mean error in a change of 0.70 eV, against a bar of 0.35 and 1.42 for predicting no change", "least_change_taken_as_resolved": "0.95 eV"}}}, "warnings": ["Spin–orbit coupling may close or invert ScNiBi's gap, which these edges don't allow for, so they may be out by a few tenths of an eV.", "Nothing tests whether the two crystals would react, or whether this interface could be grown. Other faces, endings or oxygen contents can give very different values."], "caution": "Some of these results are doubtful; see the notes after them.", "substrate": {"formula": "ScNiBi", "space_group": "F-43m", "lattice_lengths_A": [6.195, 6.195, 6.195], "face": "(110)", "cells_in_the_ending": 1, "outer_planes_before_relaxing": "ScNiBi, ScNiBi at 2.2 Å", "hse06_gap_eV": 0.2, "spin_orbit_coupling_included": true, "bare_ionisation_energy_eV": 3.84, "bare_electron_affinity_eV": 3.64}, "film": {"formula": "As2Se3", "space_group": "P2_1/c", "lattice_lengths_A": [4.306, 9.982, 12.828], "face": "(010)", "cells_in_the_ending": 1, "outer_planes_before_relaxing": "Se₂, As₂Se at 1.0 Å, As₂Se at 2.2 Å, Se₂ at 3.0 Å", "hse06_gap_eV": 1.96, "spin_orbit_coupling_included": true, "bare_ionisation_energy_eV": 5.71, "bare_electron_affinity_eV": 3.75}, "fit": "1 cell of As₂Se₃(010) on 2 of ScNiBi(110), with [100] along [1-10], in 54.3 Å² and 116 atoms; the film is strained by +2.5% and +1.5% in the plane and −0.9% along its normal", "values": {"valence_offset_eV": -1.17, "conduction_offset_eV": 0.59, "work_of_separation_J_per_m2": 1.19, "shortest_distance_across_A": 2.34, "interface_dipole_eV": 0.7, "alignment": "straddling (type I), with the lower conduction edge in ScNiBi and the higher valence edge in ScNiBi"}, "standard_errors": {}, "definitions": {"valence_offset_eV": "The film's valence edge less the substrate's.", "conduction_offset_eV": "The film's conduction edge less the substrate's.", "work_of_separation_J_per_m2": "The energy to part the interface into two relaxed slabs, with the film still strained.", "shortest_distance_across_A": "The shortest distance between an atom of the substrate and one of the film.", "interface_dipole_eV": "How far joining raises the film's levels against the substrate's, from where a common vacuum level puts them."}, "search": ["the learned potential PET-MAD, with D3's dispersion, relaxed 32 placings, and has a work of separation of 1.29 J/m² for this one", "ScNiBi ends, before relaxing and in one cell of its face, in ScNiBi, ScNiBi at 2.2 Å", "As₂Se₃ ends, before relaxing and in one cell of its face, in Se₂, As₂Se at 1.0 Å, As₂Se at 2.2 Å, Se₂ at 3.0 Å"], "other_endings": [], "bonding": "shortest distance across 2.34 Å (Se–Ni, the film's atom first); contacts within 1.17 times their covalent radii and 0.7 Å of both atoms' shortest: Se–Ni 3.7 per nm² at 2.34–2.42 Å, Se–Sc 7.4 per nm² at 2.66–2.73 Å", "structure": {"cell_A": [[4.381, 0.0, 0.0], [0.0, 12.39, 0.0], [0.0, 0.0, 61.44]], "symbols": "Sc Ni Bi Sc Ni Bi Sc Ni Bi Sc Ni Bi Sc Ni Bi Sc Ni Bi Sc Ni Bi Sc Ni Bi Sc Ni Bi Sc Ni Bi Sc Ni Bi Sc Ni Bi Sc Ni Bi Sc Ni Bi Sc Ni Bi Sc Ni Bi Sc Ni Bi Sc Ni Bi Sc Ni Bi Sc Ni Bi Sc Ni Bi Sc Ni Bi Se Se As As Se Se As As Se Se Se Se As As Se Se As As Se Se Se Se As As Se Se As As Se Se Se Se As As Se Se As As Se Se Se Se As As Se Se As As Se Se", "substrate_atoms": 66, "positions_from_the_learned_potential_A": [[4.38, 0.11, 7.21], [2.19, 1.65, 7.28], [0.0, 3.16, 6.9], [2.19, 3.09, 9.23], [0.0, 4.64, 9.27], [2.19, 12.37, 9.31], [0.0, 0.0, 11.47], [2.19, 1.55, 11.48], [0.0, 3.1, 11.46], [2.19, 3.1, 13.64], [0.0, 4.65, 13.64], [2.19, 0.0, 13.64], [4.38, 0.0, 15.83], [2.19, 1.55, 15.83], [0.0, 3.1, 15.83], [2.19, 3.1, 18.02], [4.38, 4.65, 18.02], [2.19, 0.0, 18.02], [0.0, 0.0, 20.21], [2.19, 1.55, 20.21], [4.38, 3.1, 20.21], [2.19, 3.1, 22.41], [0.0, 4.65, 22.41], [2.19, 0.0, 22.41], [0.0, 0.0, 24.58], [2.19, 1.55, 24.56], [4.38, 3.1, 24.59], [2.18, 3.1, 26.81], [4.37, 4.64, 26.78], [2.19, 12.37, 26.75], [4.36, 12.36, 29.04], [2.17, 1.54, 28.85], [4.37, 3.06, 29.02], [4.38, 6.3, 7.21], [2.19, 7.84, 7.28], [0.0, 9.36, 6.9], [2.19, 9.29, 9.23], [0.0, 10.83, 9.27], [2.19, 6.18, 9.31], [0.0, 6.2, 11.47], [2.19, 7.75, 11.48], [0.0, 9.29, 11.46], [2.19, 9.29, 13.64], [0.0, 10.84, 13.64], [2.19, 6.2, 13.64], [4.38, 6.2, 15.83], [2.19, 7.74, 15.83], [0.0, 9.29, 15.83], [2.19, 9.29, 18.02], [4.38, 10.84, 18.02], [2.19, 6.2, 18.02], [0.0, 6.2, 20.21], [2.19, 7.74, 20.21], [4.38, 9.29, 20.21], [2.19, 9.29, 22.41], [0.0, 10.84, 22.41], [2.19, 6.2, 22.41], [4.38, 6.19, 24.59], [2.2, 7.74, 24.57], [0.01, 9.29, 24.59], [2.21, 9.29, 26.81], [0.01, 10.83, 26.77], [2.18, 6.19, 26.76], [4.36, 6.1, 29.04], [2.21, 7.76, 28.89], [0.03, 9.28, 29.01], [2.35, 5.84, 54.54], [2.37, 0.26, 54.4], [3.92, 7.5, 53.7], [3.94, 10.98, 53.58], [0.37, 3.02, 53.51], [2.54, 9.23, 52.59], [1.75, 4.77, 52.47], [1.73, 1.35, 52.37], [0.17, 6.43, 51.65], [0.18, 12.04, 51.51], [4.28, 3.25, 49.6], [4.29, 8.84, 49.35], [2.73, 1.55, 48.75], [2.71, 10.49, 48.55], [1.91, 6.08, 48.52], [4.1, 12.27, 47.55], [0.52, 4.31, 47.51], [0.55, 7.74, 47.32], [2.1, 2.65, 46.71], [2.09, 9.44, 46.46], [2.32, 5.8, 44.65], [2.31, 0.2, 44.4], [3.86, 7.5, 43.79], [3.89, 10.94, 43.6], [0.31, 2.97, 43.57], [2.5, 9.17, 42.59], [1.71, 4.74, 42.56], [1.67, 1.31, 42.37], [0.12, 6.39, 41.76], [0.12, 12.0, 41.52], [4.28, 3.25, 39.7], [4.29, 8.84, 39.46], [2.73, 1.55, 38.85], [2.71, 10.49, 38.66], [1.91, 6.08, 38.62], [4.1, 12.27, 37.66], [0.52, 4.31, 37.62], [0.55, 7.74, 37.42], [2.1, 2.65, 36.82], [2.09, 9.44, 36.57], [2.67, 6.44, 34.49], [2.62, 12.3, 34.38], [4.15, 8.09, 33.42], [4.11, 10.66, 33.35], [1.79, 3.2, 33.14], [2.66, 9.31, 31.98], [3.28, 5.06, 32.64], [3.24, 1.33, 32.56], [2.17, 6.07, 30.57], [2.19, 0.07, 30.67]], "relaxed_positions_A": [[4.38, 0.11, 7.21], [2.19, 1.65, 7.28], [0.0, 3.16, 6.9], [2.19, 3.09, 9.23], [0.0, 4.64, 9.27], [2.19, 12.37, 9.31], [0.0, 0.0, 11.47], [2.19, 1.55, 11.48], [0.0, 3.1, 11.46], [2.19, 3.1, 13.64], [0.0, 4.65, 13.64], [2.19, 0.0, 13.64], [4.38, 0.0, 15.83], [2.19, 1.55, 15.83], [0.0, 3.1, 15.83], [2.19, 3.1, 18.02], [4.38, 4.65, 18.02], [2.19, 0.0, 18.02], [0.0, 0.0, 20.21], [2.19, 1.55, 20.21], [4.38, 3.1, 20.21], [2.19, 3.1, 22.41], [0.0, 4.65, 22.41], [2.19, 0.0, 22.41], [0.0, 0.02, 24.59], [2.19, 1.56, 24.57], [4.38, 3.11, 24.6], [2.19, 3.12, 26.81], [4.38, 4.66, 26.81], [2.2, 12.4, 26.75], [4.38, 12.36, 29.05], [2.19, 1.55, 28.87], [4.38, 3.04, 29.01], [4.38, 6.3, 7.21], [2.19, 7.84, 7.28], [0.0, 9.36, 6.9], [2.19, 9.29, 9.23], [0.0, 10.83, 9.27], [2.19, 6.18, 9.31], [0.0, 6.2, 11.47], [2.19, 7.75, 11.48], [0.0, 9.29, 11.46], [2.19, 9.29, 13.64], [0.0, 10.84, 13.64], [2.19, 6.2, 13.64], [4.38, 6.2, 15.83], [2.19, 7.74, 15.83], [0.0, 9.29, 15.83], [2.19, 9.29, 18.02], [4.38, 10.84, 18.02], [2.19, 6.2, 18.02], [0.0, 6.2, 20.21], [2.19, 7.74, 20.21], [4.38, 9.29, 20.21], [2.19, 9.29, 22.41], [0.0, 10.84, 22.41], [2.19, 6.2, 22.41], [4.38, 6.21, 24.6], [2.2, 7.74, 24.58], [0.01, 9.3, 24.6], [2.22, 9.32, 26.81], [0.01, 10.86, 26.78], [2.19, 6.2, 26.77], [4.38, 6.11, 29.04], [2.23, 7.77, 28.91], [0.04, 9.25, 28.98], [2.52, 5.85, 54.51], [2.55, 0.27, 54.37], [4.09, 7.52, 53.67], [4.12, 10.99, 53.55], [0.54, 3.04, 53.48], [2.71, 9.24, 52.57], [1.93, 4.78, 52.44], [1.9, 1.36, 52.34], [0.34, 6.44, 51.62], [0.35, 12.05, 51.48], [4.46, 3.26, 49.57], [4.47, 8.85, 49.33], [2.91, 1.56, 48.72], [2.88, 10.51, 48.52], [2.08, 6.09, 48.49], [4.27, 12.28, 47.52], [0.7, 4.32, 47.48], [0.72, 7.75, 47.29], [2.27, 2.66, 46.68], [2.27, 9.45, 46.43], [2.49, 5.82, 44.62], [2.48, 0.22, 44.37], [4.03, 7.52, 43.76], [4.07, 10.95, 43.58], [0.48, 2.98, 43.54], [2.68, 9.18, 42.57], [1.88, 4.75, 42.53], [1.84, 1.32, 42.34], [0.3, 6.41, 41.73], [0.3, 12.02, 41.49], [4.46, 3.26, 39.68], [4.47, 8.85, 39.43], [2.91, 1.56, 38.82], [2.88, 10.51, 38.63], [2.08, 6.09, 38.59], [4.27, 12.28, 37.63], [0.7, 4.32, 37.59], [0.72, 7.75, 37.4], [2.27, 2.66, 36.79], [2.27, 9.45, 36.54], [2.55, 6.39, 34.54], [2.52, 12.18, 34.4], [4.08, 8.01, 33.39], [4.03, 10.62, 33.24], [1.72, 3.14, 33.14], [2.57, 9.2, 31.96], [3.22, 5.01, 32.7], [3.19, 1.27, 32.63], [2.18, 5.99, 30.55], [2.2, 0.05, 30.67]], "largest_force_eV_per_A": 0.05}, "notes_on_the_results": {"known_limit": "The crystals have begun to react or mix, which the values include, where atoms have lost at least half of their shortest bonds to their own crystal and are bonded to the other: 2 Se of As₂Se₃ (from As to Ni). Our DFT code often warns that a k-mesh, which is shifted off Γ, lacks the crystal's symmetry. For 107 bulk crystals with that warning, the HSE06 gaps were within 0.1 eV of VASP's. Its effect on the slabs is untested.", "warnings": ["The joined cell has next to no gap in r²SCAN, so the offsets depend on how the states there are filled.", "The interface has rearranged, moving an atom of Se in As₂Se₃ by 2.3 Å. The work includes that, and another search could end elsewhere."]}, "run_times": ["structure search with the learned potential PET-MAD and D3 (116 atoms): 228 s on 16 vCPUs (AMD EPYC).", "r²SCAN+rVV10 potentials and edges of a bulk crystal in our DFT code, 2 runs (3 to 20 atoms): 7 to 10 s each on 16 vCPUs (AMD EPYC).", "HSE06 band edges of a bulk crystal in our DFT code, 2 runs (3 to 20 atoms): 7 to 35 s each on 16 vCPUs (AMD EPYC).", "r²SCAN+rVV10 relaxation of a slab in our DFT code, 3 runs (50 to 116 atoms): 186 to 936 s each on 16 vCPUs (AMD EPYC, Intel Xeon).", "r²SCAN+rVV10 single point of a slab in our DFT code, 3 runs (50 to 116 atoms): 30 to 331 s each on 16 vCPUs (AMD EPYC)."]}